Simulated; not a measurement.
{"material": "Fm-3m TaN(100) on P6₃mc CdSe(10-10)", "family": "metals on semiconductors and insulators", "design": {"substrate": "CdSe", "film": "TaN Fm-3m", "fit": 1}, "method": "One abrupt interface between two stoichiometric slabs in vacuum, at 0 K, with the film strained to the substrate. Indices are on the axes of each space group's standard setting. Each crystal was relaxed beforehand in r²SCAN+rVV10 in VASP. The learned potential PET-MAD ranked its faces and endings, and with D3 chose the arrangement, and but for magnetic metals and some other magnets set the film's thinning and inner displacements and each slab's far face, which DFT holds as they are. r²SCAN+rVV10 in our DFT code (PAW, 480 eV, dipole correction) relaxed up to 6 Å on each side of the interface, and the same atoms of each slab alone, for up to three pairs of endings. The values are those of the pair with the highest work of separation less the cost of its two cuts, which is the potential's less what the bare slabs gain in DFT. Band edges are those of the unstrained bulk crystals in HSE06, plus any spin–orbit shift from r²SCAN in VASP, lined up by the atoms' potentials in each slab's middle, and followed to the interface along any field there.", "check_against_measurements": {"summary": "The barriers were compared with published measurements on 249 pairs, whatever face was measured and with a pair's two barriers related by its measured gap, and were 0.45 eV off for electrons and 0.53 for holes (root mean square), with the largest misses on wide gaps. Their differences between two substrates under one metal beat predicting none, though for electrons only narrowly without the gaps of over 5 eV, but those between two metals on one substrate didn't: they were 0.44 eV off against 0.38, though 70% of those measured at 0.2 eV or more had the right sign. The works were compared with those of 62 pairs, mostly from liquid drops on ceramics or glass and then raised by 28% (the median by which the solid metals' calculated surface energies exceed their liquids' measured surface tensions), and were 0.76 J/m² too high on average, most of all on nitrides, SiC and diamond, and their differences were worse than predicting none (1.04 against 0.54 J/m²). The dipole is unchecked. Where two metals' barriers were calculated to differ by 0.65 eV or more, the measured difference was typically a third of that, so a ranking of metals is the calculation's, and may not hold in real contacts. The 25 electron barriers that were calculated at 0.6 eV or less, with 1.5 eV or more for holes, were 0.5 eV too low on average. About a fifth of the library was added after this comparison: most of its magnets, ordered alloys and semimetals, every crystal of over 24 atoms, and those with Pr, Nd or a noble gas. Eleven electron barriers with those metals, seven of them Cr's, were then 0.77 eV off, or 0.43 without Cr on BN, which was 2.2 eV too low. Three more were stopped unfinished.", "properties": {"electron barrier": {"bar": "missed, with an error in a change of substrate of 0.63 eV, against a bar of 0.40 and 1.31 for predicting no change", "least_change_taken_as_resolved": "0.65 eV"}, "hole barrier": {"bar": "missed, with an error in a change of substrate of 0.80 eV, against a bar of 0.40 and 1.71 for predicting no change", "least_change_taken_as_resolved": "0.8 eV"}}, "failed": {"a barrier's change between two metals on one substrate": "an error of 0.44 eV, against a bar of 0.40 and 0.38 for predicting no change", "work of separation": "an error in a change of 1.04 J/m², against a bar of 0.45 and 0.54 for predicting no change"}}, "known_limit": "Against measurements of liquid metals on crystals with a gap, this method's works of separation did worse than predicting no change. They are those of ideal, clean faces, and can be many times the measured ones, above all on diamond, SiC and nitrides.", "warnings": ["Nothing tests how far the two crystals would react in time, or whether this interface could be grown. Other faces, endings or oxygen contents can give very different values."], "caution": "Some of these results are doubtful; see the notes after them.", "substrate": {"formula": "CdSe", "space_group": "P6_3mc", "lattice_lengths_A": [4.328, 4.328, 7.049], "face": "(10-10)", "cells_in_the_ending": 1, "outer_planes_before_relaxing": "CdSe, CdSe at 1.2 Å", "on_the_relaxed_bare_face": "each element's outermost atom lies at a depth of 0.0 Å for Se and 0.8 Å for Cd", "hse06_gap_eV": 1.46, "r2scan_rvv10_gap_without_spin_orbit_coupling_eV": 1.08, "spin_orbit_coupling_included": true, "bare_ionisation_energy_eV": 6.23, "bare_electron_affinity_eV": 4.77}, "film": {"formula": "TaN", "space_group": "Fm-3m", "lattice_lengths_A": [4.389, 4.389, 4.389], "face": "(100)", "cells_in_the_ending": 1, "outer_planes_before_relaxing": "TaN, TaN at 2.2 Å", "on_the_relaxed_bare_face": "each element's outermost atom lies at a depth of 0.0 Å for N and 0.4 Å for Ta", "note": "The lattice lengths are the unstrained crystal's, and the bare levels the strained film's.", "bare_work_function_eV": 3.12}, "fit": "10 cells of TaN(100) on 3 of CdSe(10-10), with [001] along [1-210], in 91.5 Å² and 192 atoms; the film is strained by −1.4% and −3.6% in the plane and +1.5% along its normal", "values": {"electron_barrier_eV": 0.16, "hole_barrier_eV": 1.3, "work_of_separation_J_per_m2": 0.96, "shortest_distance_across_A": 2.67, "interface_dipole_eV": -1.8}, "standard_errors": {"electron_barrier_eV": 0.2, "hole_barrier_eV": 0.2, "interface_dipole_eV": 0.2}, "definitions": {"electron_barrier_eV": "The substrate's conduction edge less the Fermi level.", "hole_barrier_eV": "The Fermi level less the substrate's valence edge.", "work_of_separation_J_per_m2": "The energy to part the interface into two relaxed slabs, with the film still strained.", "shortest_distance_across_A": "The shortest distance between an atom of the substrate and one of the film.", "interface_dipole_eV": "How far joining raises the film's levels against the substrate's, from where a common vacuum level puts them.", "standard_errors": "Rough allowances for tied endings, a field in a slab, charge in r²SCAN's bands or a semimetal's gap on the k-mesh. They aren't statistical, and leave out the method's own error."}, "search": ["the learned potential PET-MAD, with D3's dispersion, relaxed 32 placings, and has a work of separation of 0.78 J/m² for this one", "CdSe ends, before relaxing and in one cell of its face, in CdSe, CdSe at 1.2 Å", "TaN ends, before relaxing and in one cell of its face, in TaN, TaN at 2.2 Å"], "other_endings": [], "bonding": "shortest distance across 2.67 Å (Ta–Se, the film's atom first); contacts within 1.17 times their covalent radii and 0.7 Å of both atoms' shortest: Ta–Se 3.3 per nm² at 2.67–2.74 Å, Ta–Cd 3.3 per nm² at 2.87–2.97 Å", "structure": {"cell_A": [[4.328, 0.0, 0.0], [0.0, 21.146, 0.0], [0.0, 0.0, 48.0]], "symbols": "Cd Se Cd Se Cd Se Cd Se Cd Se Cd Se Cd Se Cd Se Cd Se Cd Se Cd Se Cd Se Cd Se Cd Se Cd Se Cd Se Cd Se Cd Se Cd Se Cd Se Cd Se Cd Se Cd Se Cd Se Cd Se Cd Se Cd Se Cd Se Cd Se Cd Se Cd Se Cd Se Cd Se Cd Se Cd Se Cd Se Ta N Ta N Ta N Ta N Ta N Ta N Ta N Ta N Ta N Ta N Ta N Ta N Ta N Ta N Ta N Ta N Ta N Ta N Ta N Ta N Ta N Ta N Ta N Ta N Ta N Ta N Ta N Ta N Ta N Ta N Ta N Ta N Ta N Ta N Ta N Ta N Ta N Ta N Ta N Ta N Ta N Ta N Ta N Ta N Ta N Ta N Ta N Ta N Ta N Ta N Ta N Ta N Ta N Ta N Ta N Ta N Ta N Ta N Ta N Ta N", "substrate_atoms": 72, "positions_from_the_learned_potential_A": [[2.17, 6.54, 7.68], [2.16, 4.15, 6.84], [0.0, 3.52, 8.19], [0.0, 0.8, 8.31], [0.0, 7.0, 10.83], [4.33, 4.35, 10.74], [2.16, 3.52, 12.02], [2.16, 0.87, 12.02], [2.16, 7.05, 14.52], [2.16, 4.39, 14.52], [0.0, 3.52, 15.77], [0.0, 0.87, 15.77], [4.33, 7.05, 18.27], [4.33, 4.39, 18.27], [2.16, 3.52, 19.52], [2.16, 0.87, 19.52], [2.16, 7.05, 22.01], [2.16, 4.39, 22.01], [4.33, 3.45, 23.19], [4.29, 0.81, 23.34], [0.73, 6.99, 25.64], [0.6, 4.4, 25.62], [2.79, 3.56, 26.88], [1.84, 1.02, 26.99], [2.17, 13.58, 7.68], [2.16, 11.2, 6.84], [0.0, 10.57, 8.19], [0.0, 7.85, 8.31], [0.0, 14.05, 10.83], [4.33, 11.4, 10.74], [2.16, 10.57, 12.02], [2.16, 7.92, 12.02], [2.16, 14.1, 14.52], [2.16, 11.44, 14.52], [0.0, 10.57, 15.77], [0.0, 7.92, 15.77], [4.33, 14.1, 18.27], [4.33, 11.44, 18.27], [2.16, 10.57, 19.52], [2.16, 7.92, 19.52], [2.16, 14.1, 22.01], [2.16, 11.44, 22.01], [0.0, 10.6, 23.26], [0.05, 7.94, 23.27], [3.97, 14.0, 25.68], [4.21, 11.36, 25.82], [2.05, 10.27, 26.87], [2.93, 7.74, 27.0], [2.17, 20.63, 7.68], [2.16, 18.25, 6.84], [0.0, 17.62, 8.19], [0.0, 14.9, 8.31], [0.0, 21.1, 10.83], [4.33, 18.45, 10.74], [2.16, 17.62, 12.02], [2.16, 14.97, 12.02], [2.16, 21.14, 14.52], [2.16, 18.49, 14.52], [0.0, 17.62, 15.77], [0.0, 14.97, 15.77], [4.33, 21.14, 18.27], [4.33, 18.49, 18.27], [2.16, 17.62, 19.52], [2.16, 14.97, 19.52], [2.16, 21.14, 22.01], [2.16, 18.49, 22.01], [0.0, 17.64, 23.24], [4.3, 14.97, 23.28], [4.02, 21.09, 25.85], [3.96, 18.45, 25.75], [1.78, 17.47, 26.96], [1.8, 14.71, 27.02], [1.39, 3.47, 40.78], [3.56, 3.47, 41.16], [3.57, 3.48, 38.84], [1.41, 3.48, 38.56], [1.38, 3.48, 36.29], [3.55, 3.48, 36.59], [3.62, 3.48, 34.32], [1.47, 3.48, 33.99], [1.45, 3.46, 31.78], [3.62, 3.48, 32.06], [3.55, 3.48, 29.78], [1.36, 3.45, 29.5], [1.39, 7.7, 40.78], [3.56, 7.7, 41.16], [3.57, 7.71, 38.84], [1.41, 7.71, 38.56], [1.38, 7.71, 36.29], [3.55, 7.71, 36.59], [3.62, 7.7, 34.31], [1.47, 7.71, 34.01], [1.47, 7.71, 31.78], [3.65, 7.7, 32.04], [3.43, 7.7, 29.66], [1.25, 7.7, 29.57], [3.56, 5.59, 40.78], [1.39, 5.59, 41.16], [1.41, 5.59, 38.84], [3.57, 5.59, 38.56], [3.55, 5.59, 36.29], [1.38, 5.59, 36.59], [1.31, 5.59, 34.32], [3.46, 5.59, 34.0], [3.48, 5.6, 31.78], [1.3, 5.59, 32.05], [1.38, 5.55, 29.8], [3.55, 5.58, 29.51], [1.39, 11.93, 40.78], [3.56, 11.93, 41.16], [3.57, 11.94, 38.84], [1.41, 11.94, 38.56], [1.38, 11.94, 36.29], [3.55, 11.94, 36.59], [3.63, 11.93, 34.32], [1.47, 11.93, 33.99], [1.46, 11.94, 31.76], [3.63, 11.93, 32.04], [3.57, 11.92, 29.8], [1.4, 11.96, 29.47], [3.56, 9.82, 40.78], [1.39, 9.82, 41.16], [1.41, 9.82, 38.84], [3.57, 9.82, 38.56], [3.55, 9.82, 36.29], [1.38, 9.82, 36.59], [1.31, 9.82, 34.32], [3.47, 9.82, 34.0], [3.48, 9.8, 31.78], [1.31, 9.82, 32.06], [1.38, 9.85, 29.79], [3.56, 9.83, 29.51], [1.39, 16.16, 40.78], [3.56, 16.16, 41.16], [3.57, 16.17, 38.84], [1.41, 16.17, 38.56], [1.38, 16.17, 36.29], [3.55, 16.17, 36.59], [3.64, 16.16, 34.33], [1.49, 16.16, 34.03], [1.48, 16.15, 31.83], [3.66, 16.16, 32.07], [3.54, 16.18, 29.83], [1.36, 16.18, 29.64], [3.56, 14.04, 40.78], [1.39, 14.05, 41.16], [1.41, 14.05, 38.84], [3.57, 14.05, 38.56], [3.55, 14.05, 36.29], [1.38, 14.05, 36.59], [1.32, 14.04, 34.31], [3.47, 14.04, 34.0], [3.48, 14.05, 31.78], [1.3, 14.04, 32.05], [1.48, 14.08, 29.68], [3.65, 14.05, 29.53], [1.39, 20.39, 40.78], [3.56, 20.39, 41.16], [3.57, 20.4, 38.84], [1.41, 20.4, 38.56], [1.38, 20.39, 36.29], [3.55, 20.4, 36.59], [3.64, 20.4, 34.33], [1.48, 20.4, 34.01], [1.47, 20.41, 31.8], [3.65, 20.4, 32.06], [3.56, 20.36, 29.82], [1.39, 20.35, 29.53], [3.56, 18.27, 40.78], [1.39, 18.27, 41.16], [1.41, 18.28, 38.84], [3.57, 18.28, 38.56], [3.55, 18.28, 36.29], [1.38, 18.28, 36.59], [1.32, 18.28, 34.33], [3.47, 18.28, 34.02], [3.49, 18.27, 31.82], [1.31, 18.28, 32.08], [1.43, 18.28, 29.83], [3.61, 18.28, 29.54], [3.56, 1.36, 40.78], [1.39, 1.36, 41.16], [1.41, 1.36, 38.84], [3.57, 1.36, 38.56], [3.55, 1.36, 36.29], [1.38, 1.36, 36.59], [1.31, 1.37, 34.31], [3.47, 1.37, 34.01], [3.47, 1.37, 31.78], [1.29, 1.37, 32.05], [1.47, 1.31, 29.65], [3.65, 1.34, 29.55]], "relaxed_positions_A": [[2.17, 6.54, 7.68], [2.16, 4.15, 6.84], [0.0, 3.52, 8.19], [0.0, 0.8, 8.31], [0.0, 7.0, 10.83], [4.33, 4.35, 10.74], [2.16, 3.52, 12.02], [2.16, 0.87, 12.02], [2.16, 7.05, 14.52], [2.16, 4.39, 14.52], [0.0, 3.52, 15.77], [0.0, 0.87, 15.77], [4.33, 7.05, 18.27], [4.33, 4.39, 18.27], [2.16, 3.52, 19.52], [2.16, 0.87, 19.52], [2.16, 7.05, 22.01], [2.16, 4.39, 22.01], [4.32, 3.45, 23.19], [4.29, 0.82, 23.33], [0.77, 7.06, 25.73], [0.73, 4.46, 25.53], [2.91, 3.61, 26.8], [1.73, 1.06, 26.91], [2.17, 13.58, 7.68], [2.16, 11.2, 6.84], [0.0, 10.57, 8.19], [0.0, 7.85, 8.31], [0.0, 14.05, 10.83], [4.33, 11.4, 10.74], [2.16, 10.57, 12.02], [2.16, 7.92, 12.02], [2.16, 14.1, 14.52], [2.16, 11.44, 14.52], [0.0, 10.57, 15.77], [0.0, 7.92, 15.77], [4.33, 14.1, 18.27], [4.33, 11.44, 18.27], [2.16, 10.57, 19.52], [2.16, 7.92, 19.52], [2.16, 14.1, 22.01], [2.16, 11.44, 22.01], [-0.0, 10.57, 23.25], [0.05, 7.92, 23.3], [3.97, 14.02, 25.81], [4.17, 11.38, 25.77], [2.01, 10.38, 26.98], [2.99, 7.8, 27.09], [2.17, 20.63, 7.68], [2.16, 18.25, 6.84], [0.0, 17.62, 8.19], [0.0, 14.9, 8.31], [0.0, 21.1, 10.83], [4.33, 18.45, 10.74], [2.16, 17.62, 12.02], [2.16, 14.97, 12.02], [2.16, 21.14, 14.52], [2.16, 18.49, 14.52], [0.0, 17.62, 15.77], [0.0, 14.97, 15.77], [4.33, 21.14, 18.27], [4.33, 18.49, 18.27], [2.16, 17.62, 19.52], [2.16, 14.97, 19.52], [2.16, 21.14, 22.01], [2.16, 18.49, 22.01], [0.01, 17.59, 23.23], [4.31, 14.93, 23.33], [3.92, 21.04, 25.83], [3.86, 18.41, 25.69], [1.69, 17.64, 27.08], [1.8, 14.78, 27.17], [1.43, 3.5, 40.96], [3.6, 3.5, 41.35], [3.62, 3.5, 39.02], [1.45, 3.5, 38.75], [1.43, 3.5, 36.48], [3.59, 3.5, 36.77], [3.6, 3.5, 34.51], [1.43, 3.5, 34.16], [1.43, 3.47, 31.78], [3.6, 3.51, 32.39], [3.57, 3.51, 29.59], [1.41, 3.5, 29.4], [1.43, 7.72, 40.96], [3.6, 7.73, 41.35], [3.62, 7.73, 39.02], [1.45, 7.73, 38.75], [1.43, 7.73, 36.48], [3.59, 7.73, 36.77], [3.63, 7.7, 34.51], [1.46, 7.71, 34.17], [1.5, 7.72, 31.86], [3.66, 7.64, 32.21], [3.47, 7.74, 29.74], [1.3, 7.75, 29.7], [3.6, 5.61, 40.96], [1.43, 5.61, 41.35], [1.45, 5.62, 39.02], [3.62, 5.62, 38.75], [3.59, 5.62, 36.48], [1.42, 5.62, 36.77], [1.43, 5.6, 34.52], [3.6, 5.6, 34.16], [3.59, 5.54, 31.8], [1.43, 5.59, 32.16], [1.38, 5.57, 29.9], [3.55, 5.62, 29.5], [1.43, 11.95, 40.96], [3.6, 11.95, 41.35], [3.62, 11.96, 39.02], [1.45, 11.96, 38.75], [1.43, 11.96, 36.48], [3.59, 11.96, 36.77], [3.61, 11.94, 34.51], [1.44, 11.93, 34.14], [1.44, 11.91, 31.87], [3.59, 11.96, 32.16], [3.58, 11.97, 29.96], [1.42, 12.0, 29.47], [3.6, 9.84, 40.96], [1.43, 9.84, 41.35], [1.45, 9.85, 39.02], [3.62, 9.85, 38.75], [3.59, 9.85, 36.48], [1.42, 9.85, 36.77], [1.43, 9.82, 34.51], [3.59, 9.82, 34.15], [3.55, 9.77, 31.88], [1.39, 9.79, 32.2], [1.4, 9.97, 29.85], [3.57, 9.88, 29.6], [1.43, 16.18, 40.96], [3.6, 16.18, 41.35], [3.62, 16.19, 39.02], [1.45, 16.19, 38.75], [1.43, 16.19, 36.48], [3.59, 16.19, 36.77], [3.66, 16.19, 34.53], [1.49, 16.18, 34.23], [1.59, 16.19, 32.0], [3.75, 16.21, 32.25], [3.53, 16.22, 30.03], [1.36, 16.22, 29.87], [3.6, 14.07, 40.96], [1.43, 14.07, 41.35], [1.45, 14.08, 39.02], [3.62, 14.08, 38.75], [3.59, 14.07, 36.48], [1.42, 14.08, 36.77], [1.41, 14.05, 34.51], [3.58, 14.07, 34.18], [3.53, 14.13, 31.92], [1.37, 14.04, 32.18], [1.49, 14.09, 29.8], [3.65, 14.1, 29.69], [1.43, 20.41, 40.96], [3.6, 20.41, 41.35], [3.62, 20.42, 39.02], [1.45, 20.42, 38.75], [1.43, 20.42, 36.48], [3.59, 20.42, 36.77], [3.61, 20.44, 34.52], [1.44, 20.42, 34.14], [1.44, 20.5, 31.83], [3.6, 20.48, 32.15], [3.6, 20.41, 29.94], [1.44, 20.4, 29.45], [3.6, 18.3, 40.96], [1.43, 18.3, 41.35], [1.45, 18.3, 39.02], [3.62, 18.31, 38.75], [3.59, 18.3, 36.48], [1.42, 18.3, 36.77], [1.43, 18.31, 34.5], [3.6, 18.31, 34.19], [3.56, 18.3, 31.93], [1.41, 18.35, 32.21], [1.45, 18.38, 29.85], [3.62, 18.31, 29.66], [3.6, 1.38, 40.96], [1.43, 1.38, 41.35], [1.45, 1.39, 39.02], [3.62, 1.39, 38.75], [3.59, 1.39, 36.48], [1.42, 1.39, 36.77], [1.43, 1.39, 34.5], [3.59, 1.39, 34.16], [3.58, 1.49, 31.78], [1.42, 1.41, 32.32], [1.46, 1.34, 29.54], [3.63, 1.36, 29.46]], "largest_force_eV_per_A": 0.124}, "notes_on_the_results": {"warnings": ["The Fermi level has reached r²SCAN's own conduction band, whose carriers hold it back, so the barriers are less sure. The edges are read just behind the relaxed atoms."]}, "run_times": ["structure search with the learned potential PET-MAD and D3 (192 atoms): 262 s on 16 vCPUs (AMD EPYC).", "r²SCAN+rVV10 potentials and edges of a bulk crystal in our DFT code (4 atoms): 6 s on 16 vCPUs (AMD EPYC).", "HSE06 band edges of a bulk crystal in our DFT code (4 atoms): 26 s on 16 vCPUs (Intel Xeon).", "r²SCAN+rVV10 relaxation of a slab in our DFT code, 5 runs (72 to 192 atoms): 198 to 4,147 s each on 16 vCPUs (AMD EPYC, Intel Xeon).", "r²SCAN+rVV10 single point of a slab in our DFT code (192 atoms): 367 s on 60 vCPUs (Intel Xeon).", "r²SCAN+rVV10 single point of a slab in our DFT code, 2 runs (72 to 120 atoms): 149 to 184 s each on 16 vCPUs (AMD EPYC)."]}